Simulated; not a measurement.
{"series": "Diffusion of Si in place of Al, with one Al vacancy, along interfaces of Al3Sc (L12)", "what_changes": "the liner or cap", "about": "These values are gathered from the members' own records, and the series may have further members that aren't given here. A pair of members is compared in the methods that have both. The methods disagree on it if two put it in opposite orders, each by more than any stated margin, and it's otherwise too close to tell if one is within that margin. Signs are counted likewise. A percentage is null where the mean size is within the margin. Agreement between methods doesn't show that they're right.", "quantities": [{"quantity": "migration barrier in the easiest direction, in eV", "methods_and_checks": ["r²SCAN forms and saddles in the DFT code, from a learned potential's search, with the other methods as single points on those structures, scaled to their own lattices. They're at 0 K, with one defect in a small periodic cell. Each migration barrier counts from the lowest state in its own cell, so an interface that binds the mover can have a higher one than the crystal and still carry more. A migration barrier leaves out the cost of forming the defect. Antisites weren't sought beside a guest, while one of the host's own defects stands for any small group that was found with that atom less or more. Guests weren't tried inside the liner or cap. This sort missed its lab check, of activation energies along wires' interfaces. Differences between liners or caps were off by 0.39 eV, or 128% of their measured size. Real liners and caps are often amorphous, and ours are crystals."], "members": [{"member": "coincidence interface of Al3Sc(111) with O-terminated α-quartz SiO2(0001)", "r²SCAN": 2.58, "PBEsol": 2.74, "RPBE": 2.53}, {"member": "coincidence interface of Al3Sc(111) with Ta-terminated WC-type TaN(0001)", "r²SCAN": 1.29, "PBEsol": 1.32, "RPBE": 1.15}, {"member": "coincidence interface of Al3Sc(111) with Ti-terminated TiN(111)", "r²SCAN": 1.45, "PBEsol": 1.46, "RPBE": 1.29}], "agreement": {"margin": 0.05, "all methods": {"on_each_member's_sign": {"agree": 3, "disagree": 0}, "on_each_pair's_order": {"agree": 3, "disagree": 0}}, "PBEsol against r²SCAN": {"on_each_member's_sign": {"agree": 3, "disagree": 0}, "on_each_pair's_order": {"agree": 3, "disagree": 0}, "mean_difference": 0.0667, "mean_absolute_difference_as_percent_of_the_mean_size": 3.8, "mean_absolute_difference_in_changes_between_members_as_percent_of_their_mean_size": 11.6}, "RPBE against r²SCAN": {"on_each_member's_sign": {"agree": 3, "disagree": 0}, "on_each_pair's_order": {"agree": 3, "disagree": 0}, "mean_difference": -0.117, "mean_absolute_difference_as_percent_of_the_mean_size": 6.6, "mean_absolute_difference_in_changes_between_members_as_percent_of_their_mean_size": 8.5}}}, {"quantity": "segregation energy of the lowest state, in eV (negative where it's bound)", "methods_and_checks": ["r²SCAN forms and saddles in the DFT code, from a learned potential's search, with the other methods as single points on those structures, scaled to their own lattices. They're at 0 K, with one defect in a small periodic cell. Each migration barrier counts from the lowest state in its own cell, so an interface that binds the mover can have a higher one than the crystal and still carry more. A migration barrier leaves out the cost of forming the defect. Antisites weren't sought beside a guest, while one of the host's own defects stands for any small group that was found with that atom less or more. Guests weren't tried inside the liner or cap. This sort missed its lab check, of activation energies along wires' interfaces. Differences between liners or caps were off by 0.39 eV, or 128% of their measured size. Real liners and caps are often amorphous, and ours are crystals. "], "members": [{"member": "coincidence interface of Al3Sc(111) with O-terminated α-quartz SiO2(0001)", "r²SCAN": -2.58, "PBEsol": -2.31, "RPBE": -2.53}, {"member": "coincidence interface of Al3Sc(111) with Ta-terminated WC-type TaN(0001)", "r²SCAN": -0.06, "PBEsol": -0.02, "RPBE": 0.0}, {"member": "coincidence interface of Al3Sc(111) with Ti-terminated TiN(111)", "r²SCAN": -0.29, "PBEsol": -0.25, "RPBE": -0.24}], "agreement": {"margin": 0.05, "all methods": {"on_each_member's_sign": {"agree": 2, "disagree": 0, "too_close_to_tell": 1}, "on_each_pair's_order": {"agree": 3, "disagree": 0}}, "PBEsol against r²SCAN": {"on_each_member's_sign": {"agree": 2, "disagree": 0, "too_close_to_tell": 1}, "on_each_pair's_order": {"agree": 3, "disagree": 0}, "mean_difference": 0.117, "mean_absolute_difference_as_percent_of_the_mean_size": 11.9, "mean_absolute_difference_in_changes_between_members_as_percent_of_their_mean_size": 9.1}, "RPBE against r²SCAN": {"on_each_member's_sign": {"agree": 2, "disagree": 0, "too_close_to_tell": 1}, "on_each_pair's_order": {"agree": 3, "disagree": 0}, "mean_difference": 0.0533, "mean_absolute_difference_as_percent_of_the_mean_size": 5.5, "mean_absolute_difference_in_changes_between_members_as_percent_of_their_mean_size": 0.4}}}, {"quantity": "migration barrier in the easiest direction less the perfect crystal's, in eV", "methods_and_checks": ["r²SCAN forms and saddles in the DFT code, from a learned potential's search, with the other methods as single points on those structures, scaled to their own lattices. They're at 0 K, with one defect in a small periodic cell. Each migration barrier counts from the lowest state in its own cell, so an interface that binds the mover can have a higher one than the crystal and still carry more. A migration barrier leaves out the cost of forming the defect. Antisites weren't sought beside a guest, while one of the host's own defects stands for any small group that was found with that atom less or more. Guests weren't tried inside the liner or cap. This sort missed its lab check, of activation energies along wires' interfaces. Differences between liners or caps were off by 0.39 eV, or 128% of their measured size. Real liners and caps are often amorphous, and ours are crystals."], "members": [{"member": "coincidence interface of Al3Sc(111) with O-terminated α-quartz SiO2(0001)", "r²SCAN": 1.41, "PBEsol": 1.68, "RPBE": 1.54}, {"member": "coincidence interface of Al3Sc(111) with Ta-terminated WC-type TaN(0001)", "r²SCAN": 0.12, "PBEsol": 0.26, "RPBE": 0.16}, {"member": "coincidence interface of Al3Sc(111) with Ti-terminated TiN(111)", "r²SCAN": 0.29, "PBEsol": 0.4, "RPBE": 0.3}], "agreement": {"margin": 0.05, "all methods": {"on_each_member's_sign": {"agree": 3, "disagree": 0}, "on_each_pair's_order": {"agree": 3, "disagree": 0}}, "PBEsol against r²SCAN": {"on_each_member's_sign": {"agree": 3, "disagree": 0}, "on_each_pair's_order": {"agree": 3, "disagree": 0}, "mean_difference": 0.173, "mean_absolute_difference_as_percent_of_the_mean_size": 28.6, "mean_absolute_difference_in_changes_between_members_as_percent_of_their_mean_size": 12.4}, "RPBE against r²SCAN": {"on_each_member's_sign": {"agree": 3, "disagree": 0}, "on_each_pair's_order": {"agree": 3, "disagree": 0}, "mean_difference": 0.06, "mean_absolute_difference_as_percent_of_the_mean_size": 9.9, "mean_absolute_difference_in_changes_between_members_as_percent_of_their_mean_size": 9.3}}}, {"quantity": "activation energy of that mover's dilute flux in the easiest direction less the perfect crystal's, in eV (with the segregation energy counted)", "methods_and_checks": ["r²SCAN forms and saddles in the DFT code, from a learned potential's search, with the other methods as single points on those structures, scaled to their own lattices. They're at 0 K, with one defect in a small periodic cell. Each migration barrier counts from the lowest state in its own cell, so an interface that binds the mover can have a higher one than the crystal and still carry more. A migration barrier leaves out the cost of forming the defect. Antisites weren't sought beside a guest, while one of the host's own defects stands for any small group that was found with that atom less or more. Guests weren't tried inside the liner or cap. This sort missed its lab check, of activation energies along wires' interfaces. Differences between liners or caps were off by 0.39 eV, or 128% of their measured size. Real liners and caps are often amorphous, and ours are crystals. "], "members": [{"member": "coincidence interface of Al3Sc(111) with O-terminated α-quartz SiO2(0001)", "r²SCAN": -1.17, "PBEsol": -0.63, "RPBE": -1.0}, {"member": "coincidence interface of Al3Sc(111) with Ta-terminated WC-type TaN(0001)", "r²SCAN": 0.06, "PBEsol": 0.24, "RPBE": 0.16}, {"member": "coincidence interface of Al3Sc(111) with Ti-terminated TiN(111)", "r²SCAN": -0.01, "PBEsol": 0.16, "RPBE": 0.07}], "agreement": {"margin": 0.05, "all methods": {"on_each_member's_sign": {"agree": 2, "disagree": 0, "too_close_to_tell": 1}, "on_each_pair's_order": {"agree": 3, "disagree": 0}}, "PBEsol against r²SCAN": {"on_each_member's_sign": {"agree": 2, "disagree": 0, "too_close_to_tell": 1}, "on_each_pair's_order": {"agree": 3, "disagree": 0}, "mean_difference": 0.297, "mean_absolute_difference_as_percent_of_the_mean_size": 71.8, "mean_absolute_difference_in_changes_between_members_as_percent_of_their_mean_size": 30.1}, "RPBE against r²SCAN": {"on_each_member's_sign": {"agree": 2, "disagree": 0, "too_close_to_tell": 1}, "on_each_pair's_order": {"agree": 3, "disagree": 0}, "mean_difference": 0.117, "mean_absolute_difference_as_percent_of_the_mean_size": 28.2, "mean_absolute_difference_in_changes_between_members_as_percent_of_their_mean_size": 7.3}}}]}